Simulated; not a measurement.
{"series": "Diffusion of the Si vacancy along interfaces of MoSi2 (C11b)", "what_changes": "the liner or cap", "about": "These values are gathered from the members' own records, and the series may have further members that aren't given here. A pair of members is compared in the methods that have both. The methods disagree on it if two put it in opposite orders, each by more than any stated margin, and it's otherwise too close to tell if one is within that margin. Signs are counted likewise. A percentage is null where the mean size is within the margin. Agreement between methods doesn't show that they're right.", "quantities": [{"quantity": "migration barrier in the easiest direction, in eV", "methods_and_checks": [{"for": ["coincidence interface of tetragonal MoSi2(110) with N-terminated TiN(111)", "coincidence interface of tetragonal MoSi2(110) with N-terminated WC-type TaN(0001)", "coincidence interface of tetragonal MoSi2(110) with N-terminated wurtzite AlN(000-1)", "coincidence interface of tetragonal MoSi2(110) with O-terminated α-quartz SiO2(0001)", "coincidence interface of tetragonal MoSi2(110) with Ru(0001)", "coincidence interface of tetragonal MoSi2(110) with Si-terminated 3C-SiC(111)", "coincidence interface of tetragonal MoSi2(110) with Ta-terminated WC-type TaN(0001)", "coincidence interface of tetragonal MoSi2(110) with Ti(0001)", "coincidence interface of tetragonal MoSi2(110) with Ti-terminated TiN(111)", "coincidence interface of tetragonal MoSi2(110) with TiN(001)", "coincidence interface of tetragonal MoSi2(110) with bcc Ta(110)", "coincidence interface of tetragonal MoSi2(110) with β-Si3N4(0001)"], "about": "r²SCAN forms and saddles in the DFT code, from a learned potential's search, with the other methods as single points on those structures, scaled to their own lattices. They're at 0 K, with one defect in a small periodic cell. Each migration barrier counts from the lowest state in its own cell, so an interface that binds the mover can have a higher one than the crystal and still carry more. A migration barrier leaves out the cost of forming the defect. Antisites weren't sought beside a guest, while one of the host's own defects stands for any small group that was found with that atom less or more. Guests weren't tried inside the liner or cap. This sort missed its lab check, of activation energies along wires' interfaces. Differences between liners or caps were off by 0.39 eV, or 128% of their measured size. Real liners and caps are often amorphous, and ours are crystals."}, {"for": ["coincidence interface of tetragonal MoSi2(110) with hcp Co(0001)"], "about": "Each migration barrier counts from the lowest state in its own cell, so an interface that binds the mover can have a higher one than the crystal and still carry more. A migration barrier leaves out the cost of forming the defect. Antisites weren't sought beside a guest, while one of the host's own defects stands for any small group that was found with that atom less or more. Guests weren't tried inside the liner or cap. This sort missed its lab check, of activation energies along wires' interfaces. Differences between liners or caps were off by 0.39 eV, or 128% of their measured size. Real liners and caps are often amorphous, and ours are crystals."}, {"for": ["coincidence interface of tetragonal MoSi2(110) with two sheets of graphene"], "about": "r²SCAN+rVV10 forms and saddles in the DFT code, from a learned potential's search, with the other methods as single points on those structures, scaled to their own lattices. They're at 0 K, with one defect in a small periodic cell. Each migration barrier counts from the lowest state in its own cell, so an interface that binds the mover can have a higher one than the crystal and still carry more. A migration barrier leaves out the cost of forming the defect. Antisites weren't sought beside a guest, while one of the host's own defects stands for any small group that was found with that atom less or more. Guests weren't tried inside the liner or cap. This sort missed its lab check, of activation energies along wires' interfaces. Differences between liners or caps were off by 0.39 eV, or 128% of their measured size. Real liners and caps are often amorphous, and ours are crystals."}], "members": [{"member": "coincidence interface of tetragonal MoSi2(110) with N-terminated TiN(111)", "r²SCAN": 1.14, "PBEsol": 0.92, "RPBE": 1.06}, {"member": "coincidence interface of tetragonal MoSi2(110) with N-terminated WC-type TaN(0001)", "note": "The clean interface already has Si near a site of the crystal's Mo (0.3 Å from the plane). Sites here are named by their atoms in the clean cell. So a guest or vacancy in such an atom's place is really on the other sublattice, and its binding includes that antisite's removal, while the other element in its place restores the crystal's order.", "r²SCAN": 1.44, "PBEsol": 1.5, "RPBE": 1.45}, {"member": "coincidence interface of tetragonal MoSi2(110) with N-terminated wurtzite AlN(000-1)", "note": "At the interface its lowest form is Mo on Si, Si on Mo and an empty site of Si, which in r²SCAN is 0.12 eV under the lowest listed one with no antisite.", "r²SCAN": 1.2, "PBEsol": 0.88, "RPBE": 1.07}, {"member": "coincidence interface of tetragonal MoSi2(110) with O-terminated α-quartz SiO2(0001)", "note": "The clean interface already has Mo on a site of the crystal's Si (1.3 Å from the plane). Sites here are named by their atoms in the clean cell. So a guest or vacancy in such an atom's place is really on the other sublattice, and its binding includes that antisite's removal, while the other element in its place restores the crystal's order.", "r²SCAN": 1.1, "PBEsol": 1.27, "RPBE": 1.06}, {"member": "coincidence interface of tetragonal MoSi2(110) with Ru(0001)", "r²SCAN": 1.05, "PBEsol": 1.02, "RPBE": 0.94}, {"member": "coincidence interface of tetragonal MoSi2(110) with Si-terminated 3C-SiC(111)", "r²SCAN": 1.08, "PBEsol": 0.94, "RPBE": 0.94}, {"member": "coincidence interface of tetragonal MoSi2(110) with Ta-terminated WC-type TaN(0001)", "r²SCAN": 1.24, "PBEsol": 1.22, "RPBE": 1.1}, {"member": "coincidence interface of tetragonal MoSi2(110) with Ti(0001)", "r²SCAN": 2.12, "PBEsol": 2.0, "RPBE": 1.99}, {"member": "coincidence interface of tetragonal MoSi2(110) with Ti-terminated TiN(111)", "r²SCAN": 1.71, "PBEsol": 1.66, "RPBE": 1.57}, {"member": "coincidence interface of tetragonal MoSi2(110) with TiN(001)", "r²SCAN": 0.71, "PBEsol": 0.83, "RPBE": 0.64}, {"member": "coincidence interface of tetragonal MoSi2(110) with bcc Ta(110)", "r²SCAN": 0.76, "PBEsol": 0.8, "RPBE": 0.74}, {"member": "coincidence interface of tetragonal MoSi2(110) with hcp Co(0001)"}, {"member": "coincidence interface of tetragonal MoSi2(110) with two sheets of graphene", "r²SCAN+rVV10": 0.58, "rev-vdW-DF2": 0.44, "RPBE+D4": 0.6}, {"member": "coincidence interface of tetragonal MoSi2(110) with β-Si3N4(0001)", "note": "For the Si vacancy, at the interface: at its highest point in either direction the two sides have sheared by 0.5 Å, which one defect couldn't do to a wide interface, so that barrier may depend on the cell's width.", "r²SCAN": 1.3, "PBEsol": 1.05, "RPBE": 1.16}]}, {"quantity": "segregation energy of the lowest state, in eV (negative where it's bound)", "methods_and_checks": [{"for": ["coincidence interface of tetragonal MoSi2(110) with N-terminated TiN(111)", "coincidence interface of tetragonal MoSi2(110) with N-terminated WC-type TaN(0001)", "coincidence interface of tetragonal MoSi2(110) with N-terminated wurtzite AlN(000-1)", "coincidence interface of tetragonal MoSi2(110) with O-terminated α-quartz SiO2(0001)", "coincidence interface of tetragonal MoSi2(110) with Ru(0001)", "coincidence interface of tetragonal MoSi2(110) with Si-terminated 3C-SiC(111)", "coincidence interface of tetragonal MoSi2(110) with Ta-terminated WC-type TaN(0001)", "coincidence interface of tetragonal MoSi2(110) with Ti(0001)", "coincidence interface of tetragonal MoSi2(110) with Ti-terminated TiN(111)", "coincidence interface of tetragonal MoSi2(110) with TiN(001)", "coincidence interface of tetragonal MoSi2(110) with bcc Ta(110)", "coincidence interface of tetragonal MoSi2(110) with β-Si3N4(0001)"], "about": "r²SCAN forms and saddles in the DFT code, from a learned potential's search, with the other methods as single points on those structures, scaled to their own lattices. They're at 0 K, with one defect in a small periodic cell. Each migration barrier counts from the lowest state in its own cell, so an interface that binds the mover can have a higher one than the crystal and still carry more. A migration barrier leaves out the cost of forming the defect. Antisites weren't sought beside a guest, while one of the host's own defects stands for any small group that was found with that atom less or more. Guests weren't tried inside the liner or cap. This sort missed its lab check, of activation energies along wires' interfaces. Differences between liners or caps were off by 0.39 eV, or 128% of their measured size. Real liners and caps are often amorphous, and ours are crystals. The perfect crystal's energy, from which a segregation energy counts, is corrected to a cell of 432 sites, by a method's own change there, or else by that of r²SCAN (or RPBE, for RPBE+D4). In MoSi2 and WSi2 a defect's energy can converge slowly with the cell's size. So a weak binding's sign may differ at a lower coverage. "}, {"for": ["coincidence interface of tetragonal MoSi2(110) with hcp Co(0001)"], "about": "Each migration barrier counts from the lowest state in its own cell, so an interface that binds the mover can have a higher one than the crystal and still carry more. A migration barrier leaves out the cost of forming the defect. Antisites weren't sought beside a guest, while one of the host's own defects stands for any small group that was found with that atom less or more. Guests weren't tried inside the liner or cap. This sort missed its lab check, of activation energies along wires' interfaces. Differences between liners or caps were off by 0.39 eV, or 128% of their measured size. Real liners and caps are often amorphous, and ours are crystals. The perfect crystal's energy, from which a segregation energy counts, is corrected to a cell of 432 sites, by a method's own change there, or else by that of r²SCAN (or RPBE, for RPBE+D4). In MoSi2 and WSi2 a defect's energy can converge slowly with the cell's size. So a weak binding's sign may differ at a lower coverage. "}, {"for": ["coincidence interface of tetragonal MoSi2(110) with two sheets of graphene"], "about": "r²SCAN+rVV10 forms and saddles in the DFT code, from a learned potential's search, with the other methods as single points on those structures, scaled to their own lattices. They're at 0 K, with one defect in a small periodic cell. Each migration barrier counts from the lowest state in its own cell, so an interface that binds the mover can have a higher one than the crystal and still carry more. A migration barrier leaves out the cost of forming the defect. Antisites weren't sought beside a guest, while one of the host's own defects stands for any small group that was found with that atom less or more. Guests weren't tried inside the liner or cap. This sort missed its lab check, of activation energies along wires' interfaces. Differences between liners or caps were off by 0.39 eV, or 128% of their measured size. Real liners and caps are often amorphous, and ours are crystals. The perfect crystal's energy, from which a segregation energy counts, is corrected to a cell of 432 sites, by a method's own change there, or else by that of r²SCAN (or RPBE, for RPBE+D4). In MoSi2 and WSi2 a defect's energy can converge slowly with the cell's size. So a weak binding's sign may differ at a lower coverage. "}], "members": [{"member": "coincidence interface of tetragonal MoSi2(110) with N-terminated TiN(111)", "r²SCAN": -1.19, "PBEsol": -0.88, "RPBE": -1.12}, {"member": "coincidence interface of tetragonal MoSi2(110) with N-terminated WC-type TaN(0001)", "note": "The clean interface already has Si near a site of the crystal's Mo (0.3 Å from the plane). Sites here are named by their atoms in the clean cell. So a guest or vacancy in such an atom's place is really on the other sublattice, and its binding includes that antisite's removal, while the other element in its place restores the crystal's order.", "r²SCAN": -1.13, "PBEsol": -1.3, "RPBE": -1.18}, {"member": "coincidence interface of tetragonal MoSi2(110) with N-terminated wurtzite AlN(000-1)", "note": "At the interface its lowest form is Mo on Si, Si on Mo and an empty site of Si, which in r²SCAN is 0.12 eV under the lowest listed one with no antisite.", "r²SCAN": -1.0, "PBEsol": -0.76, "RPBE": -0.87}, {"member": "coincidence interface of tetragonal MoSi2(110) with O-terminated α-quartz SiO2(0001)", "note": "The clean interface already has Mo on a site of the crystal's Si (1.3 Å from the plane). Sites here are named by their atoms in the clean cell. So a guest or vacancy in such an atom's place is really on the other sublattice, and its binding includes that antisite's removal, while the other element in its place restores the crystal's order.", "r²SCAN": -1.04, "PBEsol": -1.21, "RPBE": -1.1}, {"member": "coincidence interface of tetragonal MoSi2(110) with Ru(0001)", "r²SCAN": -0.77, "PBEsol": -0.74, "RPBE": -0.71}, {"member": "coincidence interface of tetragonal MoSi2(110) with Si-terminated 3C-SiC(111)", "r²SCAN": -0.69, "PBEsol": -0.49, "RPBE": -0.52}, {"member": "coincidence interface of tetragonal MoSi2(110) with Ta-terminated WC-type TaN(0001)", "r²SCAN": -1.43, "PBEsol": -1.38, "RPBE": -1.3}, {"member": "coincidence interface of tetragonal MoSi2(110) with Ti(0001)", "r²SCAN": -1.27, "PBEsol": -1.26, "RPBE": -1.2}, {"member": "coincidence interface of tetragonal MoSi2(110) with Ti-terminated TiN(111)", "r²SCAN": -1.02, "PBEsol": -0.93, "RPBE": -0.9}, {"member": "coincidence interface of tetragonal MoSi2(110) with TiN(001)", "r²SCAN": -1.52, "PBEsol": -1.52, "RPBE": -1.32}, {"member": "coincidence interface of tetragonal MoSi2(110) with bcc Ta(110)", "r²SCAN": -0.2, "PBEsol": -0.14, "RPBE": -0.11}, {"member": "coincidence interface of tetragonal MoSi2(110) with hcp Co(0001)"}, {"member": "coincidence interface of tetragonal MoSi2(110) with two sheets of graphene", "r²SCAN+rVV10": -1.22, "rev-vdW-DF2": -1.0, "RPBE+D4": -1.7}, {"member": "coincidence interface of tetragonal MoSi2(110) with β-Si3N4(0001)", "note": "For the Si vacancy, at the interface: at its highest point in either direction the two sides have sheared by 0.5 Å, which one defect couldn't do to a wide interface, so that barrier may depend on the cell's width.", "r²SCAN": -0.27, "PBEsol": -0.07, "RPBE": -0.11}]}, {"quantity": "migration barrier in the easiest direction less the perfect crystal's, in eV", "methods_and_checks": [{"for": ["coincidence interface of tetragonal MoSi2(110) with N-terminated TiN(111)", "coincidence interface of tetragonal MoSi2(110) with N-terminated WC-type TaN(0001)", "coincidence interface of tetragonal MoSi2(110) with N-terminated wurtzite AlN(000-1)", "coincidence interface of tetragonal MoSi2(110) with O-terminated α-quartz SiO2(0001)", "coincidence interface of tetragonal MoSi2(110) with Ru(0001)", "coincidence interface of tetragonal MoSi2(110) with Si-terminated 3C-SiC(111)", "coincidence interface of tetragonal MoSi2(110) with Ta-terminated WC-type TaN(0001)", "coincidence interface of tetragonal MoSi2(110) with Ti(0001)", "coincidence interface of tetragonal MoSi2(110) with Ti-terminated TiN(111)", "coincidence interface of tetragonal MoSi2(110) with TiN(001)", "coincidence interface of tetragonal MoSi2(110) with bcc Ta(110)", "coincidence interface of tetragonal MoSi2(110) with β-Si3N4(0001)"], "about": "r²SCAN forms and saddles in the DFT code, from a learned potential's search, with the other methods as single points on those structures, scaled to their own lattices. They're at 0 K, with one defect in a small periodic cell. Each migration barrier counts from the lowest state in its own cell, so an interface that binds the mover can have a higher one than the crystal and still carry more. A migration barrier leaves out the cost of forming the defect. Antisites weren't sought beside a guest, while one of the host's own defects stands for any small group that was found with that atom less or more. Guests weren't tried inside the liner or cap. This sort missed its lab check, of activation energies along wires' interfaces. Differences between liners or caps were off by 0.39 eV, or 128% of their measured size. Real liners and caps are often amorphous, and ours are crystals."}, {"for": ["coincidence interface of tetragonal MoSi2(110) with hcp Co(0001)"], "about": "Each migration barrier counts from the lowest state in its own cell, so an interface that binds the mover can have a higher one than the crystal and still carry more. A migration barrier leaves out the cost of forming the defect. Antisites weren't sought beside a guest, while one of the host's own defects stands for any small group that was found with that atom less or more. Guests weren't tried inside the liner or cap. This sort missed its lab check, of activation energies along wires' interfaces. Differences between liners or caps were off by 0.39 eV, or 128% of their measured size. Real liners and caps are often amorphous, and ours are crystals."}, {"for": ["coincidence interface of tetragonal MoSi2(110) with two sheets of graphene"], "about": "r²SCAN+rVV10 forms and saddles in the DFT code, from a learned potential's search, with the other methods as single points on those structures, scaled to their own lattices. They're at 0 K, with one defect in a small periodic cell. Each migration barrier counts from the lowest state in its own cell, so an interface that binds the mover can have a higher one than the crystal and still carry more. A migration barrier leaves out the cost of forming the defect. Antisites weren't sought beside a guest, while one of the host's own defects stands for any small group that was found with that atom less or more. Guests weren't tried inside the liner or cap. This sort missed its lab check, of activation energies along wires' interfaces. Differences between liners or caps were off by 0.39 eV, or 128% of their measured size. Real liners and caps are often amorphous, and ours are crystals."}], "members": [{"member": "coincidence interface of tetragonal MoSi2(110) with N-terminated TiN(111)", "r²SCAN": 0.56, "PBEsol": 0.34, "RPBE": 0.53}, {"member": "coincidence interface of tetragonal MoSi2(110) with N-terminated WC-type TaN(0001)", "note": "The clean interface already has Si near a site of the crystal's Mo (0.3 Å from the plane). Sites here are named by their atoms in the clean cell. So a guest or vacancy in such an atom's place is really on the other sublattice, and its binding includes that antisite's removal, while the other element in its place restores the crystal's order.", "r²SCAN": 0.87, "PBEsol": 0.92, "RPBE": 0.92}, {"member": "coincidence interface of tetragonal MoSi2(110) with N-terminated wurtzite AlN(000-1)", "note": "At the interface its lowest form is Mo on Si, Si on Mo and an empty site of Si, which in r²SCAN is 0.12 eV under the lowest listed one with no antisite.", "r²SCAN": 0.62, "PBEsol": 0.3, "RPBE": 0.54}, {"member": "coincidence interface of tetragonal MoSi2(110) with O-terminated α-quartz SiO2(0001)", "note": "The clean interface already has Mo on a site of the crystal's Si (1.3 Å from the plane). Sites here are named by their atoms in the clean cell. So a guest or vacancy in such an atom's place is really on the other sublattice, and its binding includes that antisite's removal, while the other element in its place restores the crystal's order.", "r²SCAN": 0.53, "PBEsol": 0.68, "RPBE": 0.53}, {"member": "coincidence interface of tetragonal MoSi2(110) with Ru(0001)", "r²SCAN": 0.47, "PBEsol": 0.43, "RPBE": 0.41}, {"member": "coincidence interface of tetragonal MoSi2(110) with Si-terminated 3C-SiC(111)", "r²SCAN": 0.5, "PBEsol": 0.35, "RPBE": 0.41}, {"member": "coincidence interface of tetragonal MoSi2(110) with Ta-terminated WC-type TaN(0001)", "r²SCAN": 0.66, "PBEsol": 0.64, "RPBE": 0.57}, {"member": "coincidence interface of tetragonal MoSi2(110) with Ti(0001)", "r²SCAN": 1.54, "PBEsol": 1.42, "RPBE": 1.46}, {"member": "coincidence interface of tetragonal MoSi2(110) with Ti-terminated TiN(111)", "r²SCAN": 1.13, "PBEsol": 1.08, "RPBE": 1.04}, {"member": "coincidence interface of tetragonal MoSi2(110) with TiN(001)", "r²SCAN": 0.13, "PBEsol": 0.24, "RPBE": 0.11}, {"member": "coincidence interface of tetragonal MoSi2(110) with bcc Ta(110)", "r²SCAN": 0.18, "PBEsol": 0.21, "RPBE": 0.21}, {"member": "coincidence interface of tetragonal MoSi2(110) with hcp Co(0001)"}, {"member": "coincidence interface of tetragonal MoSi2(110) with two sheets of graphene", "r²SCAN+rVV10": -0.01, "rev-vdW-DF2": -0.07, "RPBE+D4": -0.03}, {"member": "coincidence interface of tetragonal MoSi2(110) with β-Si3N4(0001)", "note": "For the Si vacancy, at the interface: at its highest point in either direction the two sides have sheared by 0.5 Å, which one defect couldn't do to a wide interface, so that barrier may depend on the cell's width.", "r²SCAN": 0.72, "PBEsol": 0.47, "RPBE": 0.63}]}, {"quantity": "activation energy of that mover's dilute flux in the easiest direction less the perfect crystal's, in eV (with the segregation energy counted)", "methods_and_checks": [{"for": ["coincidence interface of tetragonal MoSi2(110) with N-terminated TiN(111)", "coincidence interface of tetragonal MoSi2(110) with N-terminated WC-type TaN(0001)", "coincidence interface of tetragonal MoSi2(110) with N-terminated wurtzite AlN(000-1)", "coincidence interface of tetragonal MoSi2(110) with O-terminated α-quartz SiO2(0001)", "coincidence interface of tetragonal MoSi2(110) with Ru(0001)", "coincidence interface of tetragonal MoSi2(110) with Si-terminated 3C-SiC(111)", "coincidence interface of tetragonal MoSi2(110) with Ta-terminated WC-type TaN(0001)", "coincidence interface of tetragonal MoSi2(110) with Ti(0001)", "coincidence interface of tetragonal MoSi2(110) with Ti-terminated TiN(111)", "coincidence interface of tetragonal MoSi2(110) with TiN(001)", "coincidence interface of tetragonal MoSi2(110) with bcc Ta(110)", "coincidence interface of tetragonal MoSi2(110) with β-Si3N4(0001)"], "about": "r²SCAN forms and saddles in the DFT code, from a learned potential's search, with the other methods as single points on those structures, scaled to their own lattices. They're at 0 K, with one defect in a small periodic cell. Each migration barrier counts from the lowest state in its own cell, so an interface that binds the mover can have a higher one than the crystal and still carry more. A migration barrier leaves out the cost of forming the defect. Antisites weren't sought beside a guest, while one of the host's own defects stands for any small group that was found with that atom less or more. Guests weren't tried inside the liner or cap. This sort missed its lab check, of activation energies along wires' interfaces. Differences between liners or caps were off by 0.39 eV, or 128% of their measured size. Real liners and caps are often amorphous, and ours are crystals. The perfect crystal's energy, from which a segregation energy counts, is corrected to a cell of 432 sites, by a method's own change there, or else by that of r²SCAN (or RPBE, for RPBE+D4). In MoSi2 and WSi2 a defect's energy can converge slowly with the cell's size. So a weak binding's sign may differ at a lower coverage. "}, {"for": ["coincidence interface of tetragonal MoSi2(110) with hcp Co(0001)"], "about": "Each migration barrier counts from the lowest state in its own cell, so an interface that binds the mover can have a higher one than the crystal and still carry more. A migration barrier leaves out the cost of forming the defect. Antisites weren't sought beside a guest, while one of the host's own defects stands for any small group that was found with that atom less or more. Guests weren't tried inside the liner or cap. This sort missed its lab check, of activation energies along wires' interfaces. Differences between liners or caps were off by 0.39 eV, or 128% of their measured size. Real liners and caps are often amorphous, and ours are crystals. The perfect crystal's energy, from which a segregation energy counts, is corrected to a cell of 432 sites, by a method's own change there, or else by that of r²SCAN (or RPBE, for RPBE+D4). In MoSi2 and WSi2 a defect's energy can converge slowly with the cell's size. So a weak binding's sign may differ at a lower coverage. "}, {"for": ["coincidence interface of tetragonal MoSi2(110) with two sheets of graphene"], "about": "r²SCAN+rVV10 forms and saddles in the DFT code, from a learned potential's search, with the other methods as single points on those structures, scaled to their own lattices. They're at 0 K, with one defect in a small periodic cell. Each migration barrier counts from the lowest state in its own cell, so an interface that binds the mover can have a higher one than the crystal and still carry more. A migration barrier leaves out the cost of forming the defect. Antisites weren't sought beside a guest, while one of the host's own defects stands for any small group that was found with that atom less or more. Guests weren't tried inside the liner or cap. This sort missed its lab check, of activation energies along wires' interfaces. Differences between liners or caps were off by 0.39 eV, or 128% of their measured size. Real liners and caps are often amorphous, and ours are crystals. The perfect crystal's energy, from which a segregation energy counts, is corrected to a cell of 432 sites, by a method's own change there, or else by that of r²SCAN (or RPBE, for RPBE+D4). In MoSi2 and WSi2 a defect's energy can converge slowly with the cell's size. So a weak binding's sign may differ at a lower coverage. "}], "members": [{"member": "coincidence interface of tetragonal MoSi2(110) with N-terminated TiN(111)", "r²SCAN": -0.63, "PBEsol": -0.54, "RPBE": -0.58}, {"member": "coincidence interface of tetragonal MoSi2(110) with N-terminated WC-type TaN(0001)", "note": "The clean interface already has Si near a site of the crystal's Mo (0.3 Å from the plane). Sites here are named by their atoms in the clean cell. So a guest or vacancy in such an atom's place is really on the other sublattice, and its binding includes that antisite's removal, while the other element in its place restores the crystal's order.", "r²SCAN": -0.26, "PBEsol": -0.38, "RPBE": -0.26}, {"member": "coincidence interface of tetragonal MoSi2(110) with N-terminated wurtzite AlN(000-1)", "note": "At the interface its lowest form is Mo on Si, Si on Mo and an empty site of Si, which in r²SCAN is 0.12 eV under the lowest listed one with no antisite.", "r²SCAN": -0.38, "PBEsol": -0.46, "RPBE": -0.33}, {"member": "coincidence interface of tetragonal MoSi2(110) with O-terminated α-quartz SiO2(0001)", "note": "The clean interface already has Mo on a site of the crystal's Si (1.3 Å from the plane). Sites here are named by their atoms in the clean cell. So a guest or vacancy in such an atom's place is really on the other sublattice, and its binding includes that antisite's removal, while the other element in its place restores the crystal's order.", "r²SCAN": -0.51, "PBEsol": -0.53, "RPBE": -0.57}, {"member": "coincidence interface of tetragonal MoSi2(110) with Ru(0001)", "r²SCAN": -0.3, "PBEsol": -0.31, "RPBE": -0.3}, {"member": "coincidence interface of tetragonal MoSi2(110) with Si-terminated 3C-SiC(111)", "r²SCAN": -0.19, "PBEsol": -0.14, "RPBE": -0.11}, {"member": "coincidence interface of tetragonal MoSi2(110) with Ta-terminated WC-type TaN(0001)", "r²SCAN": -0.77, "PBEsol": -0.75, "RPBE": -0.73}, {"member": "coincidence interface of tetragonal MoSi2(110) with Ti(0001)", "r²SCAN": 0.28, "PBEsol": 0.16, "RPBE": 0.26}, {"member": "coincidence interface of tetragonal MoSi2(110) with Ti-terminated TiN(111)", "r²SCAN": 0.12, "PBEsol": 0.15, "RPBE": 0.14}, {"member": "coincidence interface of tetragonal MoSi2(110) with TiN(001)", "r²SCAN": -1.39, "PBEsol": -1.28, "RPBE": -1.2}, {"member": "coincidence interface of tetragonal MoSi2(110) with bcc Ta(110)", "r²SCAN": -0.02, "PBEsol": 0.07, "RPBE": 0.1}, {"member": "coincidence interface of tetragonal MoSi2(110) with hcp Co(0001)"}, {"member": "coincidence interface of tetragonal MoSi2(110) with two sheets of graphene", "r²SCAN+rVV10": -1.23, "rev-vdW-DF2": -1.07, "RPBE+D4": -1.73}, {"member": "coincidence interface of tetragonal MoSi2(110) with β-Si3N4(0001)", "note": "For the Si vacancy, at the interface: at its highest point in either direction the two sides have sheared by 0.5 Å, which one defect couldn't do to a wide interface, so that barrier may depend on the cell's width.", "r²SCAN": 0.46, "PBEsol": 0.4, "RPBE": 0.52}]}]}